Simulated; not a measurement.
{"property": "local vibrational modes of a defect", "host": "monoclinic HfO₂", "formula": "HfO2", "defect": "S on a site of O paired with Sr on a site of Hf", "symbol": "S_O–Sr_Hf", "charge": "+4", "space_group_of_the_host": "P2_1/c", "series": ["Local modes of S on a site of O paired with another defect, in monoclinic HfO₂", "Local modes of S_O–Sr_Hf in monoclinic HfO₂, by charge", "Local modes of S_O–Sr_Hf(+4) across hosts"], "method": "Every value is calculated by DFT, and not measured, in the plane-wave PAW program VASP 6.6.1, and is in the meta-GGA r²SCAN unless it's under another method's name. The cell has 96 sites, on the lattice of r²SCAN in our DFT code, with one mean-value k-point, a cutoff of 500 eV and the PAW files Hf_sv_GW, O_GW_new, S_GW and Sr_sv_GW. Its charge has a uniform background, and its forces no correction for that. Each run began with a rough one in PBEsol, from neutral atoms, whose mismatch in charge can set off a BRMIX warning there. The form and spin that it starts from were the lowest at this charge in HSE06, in a search of many sites, shapes and spins in our DFT code, on an earlier build, in which this charge is stable for some Fermi levels. That leaves out states whose carrier spreads into the host's bands. Such a search misses a lower form in about 4% of cases. r²SCAN relaxed that start, and moved the light atom (S#1) by ±0.02 Å along three axes. The other force constants began as the perfect supercell's in r²SCAN, with guessed springs for new bonds. Those that a local mode needs were then calculated, by further moves along it, until at least 95% of it lay along calculated moves. That analysis is by our own code. To compare methods, the screened hybrid HSE06 and the GGAs PBEsol and RPBE were each set to relax the defect in that cell, and to move it there along the highest of those modes, up to three (only the highest of a degenerate set), allowing for a small change in their shape. All keep that one lattice. Each method's own would change its values. There is no dispersion term, spin–orbit coupling, temperature or zero-point expansion of the lattice.", "lab_check": "For modes of heavier atoms, r²SCAN passed a check against 45 measured lines in semiconductors, with none in an oxide. It found no mode for one. Its harmonic values of the rest were 2.0% off on average and 9% at worst, and its changes between defects in one host were 8% off, with the right sign in 269 of the 270 that were over 3%. HSE06 was about 2% off, and PBEsol and RPBE 3 to 4% too low. Over both H and heavier atoms, 45 isotope shifts were 4.6% off. Most of the measured lines were read in abstracts, reviews and tables, and no mode in a gap of the host's bands was among them.", "known_error": "In 95 defects in oxides, nitrides and other crystals with wide gaps, a cell of about twice this size changed local modes by 0.5% on average and 2.6% at most, but for one that relaxed otherwise. A 2×2×2 k-mesh changed those of about 120 defects by 0.2% on average and 3% at most. Harder PAW files at 950 eV changed 115 defects' modes by 0.5% on average and 7% at most. Moving every atom changed three defects' by at most 0.2%. A mode near a band's edge can count as local in one cell and not in another, and one can be missed if it's weakly localised, above all in a gap, or if it lies mostly on a displaced neighbour. Under 1,000 cm⁻¹ HSE06's values, which come from its forces, are now and then rough. ", "definitions": "A local mode here lies outside the perfect crystal's phonon bands (over 1% above their top, or in a gap and 2.5% clear of them), and has at least 30% of its kinetic energy on the light atoms and their neighbours. The defect's other atoms may have modes of their own, which are given apart, and only where they were calculated and lie over 2% above the bands. The point group is that of the atoms within about 3 Å of the defect, to 0.05 Å. Modes that it makes degenerate are given as one, at their mean, since the cell's shape and its k-points can split them, and can lower the point group too. Wavenumbers are harmonic unless they're called anharmonic, and are for each element's commonest isotope. Whether a mode shows in infrared absorption or Raman scattering isn't calculated. A light atom's force constants and own wavenumbers are with every other atom held, along its three principal axes, and aren't lines of a spectrum. Its quartiles are those of the wavenumbers among which its kinetic energy along that axis is shared once all atoms move. Inside the host's bands these are rough, since they rest mostly on the perfect crystal's force constants, and are no sharp lines. A small v is a vacancy.", "structure_in_r²SCAN": {"shape": "One S lies between the sites, with 3 O at 1.54 to 1.56 Å, 3 Hf at 2.79 to 2.92 Å and 1 Sr at 2.93 Å. One Sr lies 0.86 Å from a 7-fold site of Hf, with 9 O at 2.22 to 3.11 Å and 1 S at 2.93 Å. A 3-fold site of O is empty, 3.41 Å from the S and 1.37 Å from the Sr. Those two atoms are 2.93 Å apart.", "point_group": "C1", "atoms_Å": {"S#1": "0.000 0.000 0.000", "O#2": "0.760 -0.747 -1.114", "O#3": "0.312 -0.904 1.219", "O#4": "0.847 1.311 0.100", "Hf#5": "-1.315 0.080 2.465", "Hf#6": "2.624 0.427 -0.902", "Hf#7": "-2.809 0.317 -0.726", "Sr#8": "-0.239 -2.892 -0.413"}, "largest_force_left_eV/Å": 0.009}, "electrons_in_r²SCAN": {"net_spin_μB": 0, "least_gap_within_one_spin_at_the_k_point_eV": 4.17, "energies_of_other_net_spins_above_it_unrelaxed_eV": {"2 μB": 4.22}}, "top_of_the_host's_phonon_bands_in_r²SCAN": "820 cm⁻¹, from the force constants of a perfect cell of 144 sites. Those lack the long-range field of the longest longitudinal optical waves, which may lie higher, or in a gap. Without that field a gap among the optical bands can also close, and a mode in it then isn't listed.", "local_modes": [{"r²SCAN_wavenumber_cm⁻¹": 944, "degeneracy": 1, "lies": "15% above the host's phonon bands", "motion": "It mainly stretches O#2–S#1.", "shares_of_its_kinetic_energy": {"O#2": 0.6, "S#1": 0.33, "O#4": 0.02}, "moves_for_a_longest_of_1": {"S#1": "-0.37 0.21 0.32", "O#2": "0.54 -0.44 -0.72", "O#3": "0.07 -0.09 0.09", "O#4": "0.16 0.11 0.00"}, "changes_of_bonds_with_those_moves": {"S#1–O#2": 1.51, "S#1–O#4": 0.18, "S#1–Hf#5": -0.47, "S#1–Hf#6": 0.42, "S#1–Hf#7": -0.3, "S#1–Sr#8": 0.22}, "isotopes_in_r²SCAN": [{"change": "³⁴S in place of ³²S at S#1", "wavenumber_cm⁻¹": 935, "shift_cm⁻¹": -9.1}, {"change": "¹⁸O in place of ¹⁶O at O#2", "wavenumber_cm⁻¹": 913, "shift_cm⁻¹": -30.9}], "by_method_cm⁻¹": {"r²SCAN": 944, "HSE06": 984, "PBEsol": 909, "RPBE": 906, "r²SCAN on a shifted 2×2×2 k-mesh": 945}, "methods'_range_as_%_of_their_mean": 8.3}, {"r²SCAN_wavenumber_cm⁻¹": 901, "degeneracy": 1, "lies": "10% above the host's phonon bands", "motion": "It mainly stretches O#3–S#1.", "shares_of_its_kinetic_energy": {"O#3": 0.57, "S#1": 0.35}, "moves_for_a_longest_of_1": {"S#1": "-0.12 0.29 -0.45", "O#2": "0.00 0.00 0.07", "O#3": "0.30 -0.55 0.78", "O#4": "0.06 -0.04 0.04"}, "changes_of_bonds_with_those_moves": {"S#1–O#2": -0.18, "S#1–O#3": 1.55, "S#1–O#4": -0.15, "S#1–Hf#5": 0.34, "S#1–Hf#7": -0.27, "S#1–Sr#8": 0.22}, "isotopes_in_r²SCAN": [{"change": "³⁴S in place of ³²S at S#1", "wavenumber_cm⁻¹": 892, "shift_cm⁻¹": -9.1}, {"change": "¹⁸O in place of ¹⁶O at O#3", "wavenumber_cm⁻¹": 873, "shift_cm⁻¹": -27.3}], "by_method_cm⁻¹": {"r²SCAN": 901, "HSE06": 948, "PBEsol": 870, "RPBE": 867, "r²SCAN on a shifted 2×2×2 k-mesh": 904}, "methods'_range_as_%_of_their_mean": 9.1}, {"r²SCAN_wavenumber_cm⁻¹": 869, "degeneracy": 1, "lies": "6% above the host's phonon bands, but so near them that the longest longitudinal optical waves, which the cell lacks, may reach it", "motion": "It mainly stretches O#4–S#1.", "shares_of_its_kinetic_energy": {"O#4": 0.54, "S#1": 0.34}, "moves_for_a_longest_of_1": {"S#1": "-0.29 -0.46 -0.14", "O#2": "-0.02 0.09 0.12", "O#3": "0.08 -0.02 0.07", "O#4": "0.59 0.79 0.17"}, "changes_of_bonds_with_those_moves": {"S#1–O#2": -0.31, "S#1–O#4": 1.54, "S#1–Hf#6": 0.3, "S#1–Hf#7": -0.27, "S#1–Sr#8": -0.51}, "isotopes_in_r²SCAN": [{"change": "³⁴S in place of ³²S at S#1", "wavenumber_cm⁻¹": 861, "shift_cm⁻¹": -8.7}, {"change": "¹⁸O in place of ¹⁶O at O#4", "wavenumber_cm⁻¹": 843, "shift_cm⁻¹": -26.0}], "by_method_cm⁻¹": {"r²SCAN": 869, "HSE06": 920, "PBEsol": 831, "RPBE": 831, "r²SCAN on a shifted 2×2×2 k-mesh": 871}, "methods'_range_as_%_of_their_mean": 10.4}], "light_atoms_in_r²SCAN": [{"atom": "S#1", "neighbours_Å": {"O#2": 1.542, "O#3": 1.55, "O#4": 1.564, "Hf#5": 2.795, "Hf#6": 2.808, "Hf#7": 2.918, "Sr#8": 2.931}, "principal_axes": [{"axis": "-0.66 -0.04 0.75", "force_constant_eV/Å²": 50.2, "own_wavenumber_cm⁻¹": 653, "quartiles_cm⁻¹": [310, 500, 940]}, {"axis": "-0.09 1.00 -0.03", "force_constant_eV/Å²": 44.7, "own_wavenumber_cm⁻¹": 617, "quartiles_cm⁻¹": [250, 430, 870]}, {"axis": "0.74 0.09 0.66", "force_constant_eV/Å²": 36.8, "own_wavenumber_cm⁻¹": 560, "quartiles_cm⁻¹": [210, 370, 870]}]}], "bonds_by_method_Å": {"mean from S#1 to O#2, O#3 and O#4": {"r²SCAN": 1.552, "HSE06": 1.539, "PBEsol": 1.566, "RPBE": 1.571, "r²SCAN on a shifted 2×2×2 k-mesh": 1.552}}, "host_crystal": {"primitive_cell_Å": ["5.1136 0.0000 -0.0068", "0.0000 5.1816 0.0000", "-0.8647 0.0000 5.2237"], "supercell_matrices": {"96 sites": [[0, 0, -2], [2, 0, 1], [-1, -2, 0]]}}, "run_times": ["r²SCAN relaxation, force constants and local modes, in VASP, in the small cell (96 atoms): 6,174 s on 16 vCPUs (AMD EPYC).", "HSE06 relaxation and displacements, in VASP, in the small cell (96 atoms): 6,045 s on 32 vCPUs (Intel Xeon).", "PBEsol relaxation and displacements, in VASP, in the small cell (96 atoms): 2,722 s on 16 vCPUs (AMD EPYC).", "RPBE relaxation and displacements, in VASP, in the small cell (96 atoms): 1,512 s on 16 vCPUs (Intel Xeon).", "r²SCAN relaxation and displacements, in VASP, in the small cell, on a 2×2×2 k-mesh (96 atoms): 4,305 s on 32 vCPUs (Intel Xeon).", "r²SCAN single point at another spin, in VASP, in the small cell (96 atoms): 411 s on 32 vCPUs (Intel Xeon)."]}